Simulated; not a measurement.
{"property": "ideal tensile strength", "host": "Ru", "host_structure": "fcc", "load": "tension along [1 0 0]", "hydrostatic_pressure_GPa": 8, "series": ["The ideal strength of fcc Ru in tension along [1 0 0], by pressure"], "definition": "The crystal is stretched along [1 0 0], which is z, with its atoms and the other five stresses relaxed. The x axis is along [0 1 0]. The pressure, which is negative in tension, is applied first and kept. Strains are from that state, and stresses are beyond it. The ideal strength is the first peak of the true stress against the engineering strain, along a path that keeps the cell's periodicity and the symmetry that the load leaves. It is an upper bound for a crystal with no defects, and real ones usually fail far below it.", "method": "r²SCAN, PBEsol and RPBE each relaxed the crystal and followed its own path, in VASP 6.6.1 (a patched build), in a cell of 1 atom with 19,683 k-points and Methfessel–Paxton smearing of 0.16 eV. All values are from plane waves to 600 eV and the PAW dataset Ru_sv_GW. Stresses were corrected for the basis's Pulay stress. An optimiser of ours relaxed whatever the load's symmetry leaves free, until what was left should change the stress by about 1% or 0.02 GPa, though a point, even the peak, can be some 6% high where the crystal is about to give way. The highest point was then nudged, within that symmetry, and relaxed again more tightly. A fall of under 2% or 0.12 GPa isn't counted as a peak. The peak is the highest calculated point, so its strain can be off by half a step, and its stress can be about 2% low. The runs had no spin, and at the highest stress a start from parallel moments found no lower state. r²SCAN's path was tested near its highest stress, and further back if it was unstable there. The test took the phonons by finite displacements (Phonopy), at the 32 wavevectors of a supercell of 32 atoms with 216 k-points, and long waves in every direction from the elastic constants under that stress. It misses instabilities at other wavevectors, and any that has healed by that strain. Wavevectors are in the conventional cell's reciprocal vectors. There is no spin–orbit coupling, zero-point motion or temperature.", "known_errors": "Values of this sort haven't been checked against measurements. In a sample of cases, a finer k-mesh with less smearing moved most peaks by under 1%, but several metals' by up to 7%. Where a curve pauses, the mesh can also decide whether that pause counts as the first peak, and so change the value severalfold. Single points in a second code, our DFT code, on the same structures gave most peak stresses within 2%, and all over 1 GPa within 6%. A metal's first slope is less certain than its peak. ", "peak_stress_GPa": {"r2SCAN": 54.3, "PBEsol": 56.9, "RPBE": 49.2}, "agreement": "The methods span 7.7 GPa, or 14% of their mean size.", "strain_at_the_peak_percent": {"r2SCAN": 25.0, "PBEsol": 27.5, "RPBE": 22.5}, "how_the_path_ends": {"r2SCAN, PBEsol and RPBE": "The stress passes through a smooth peak."}, "earlier_instability": "In r²SCAN the path becomes unstable at about 7.6% strain and 26.7 GPa, which is 49% of its highest stress, by a soft phonon at q = (0, 1, 0). Beyond that the crystal would leave this path. It may fail there, or turn into a less symmetric form that carries more, which wasn't followed.", "unstrained_crystal": {"space_group": "Fm-3m (225)", "conventional_cell_to_which_the_indices_refer": {"r2SCAN": {"a_ang": 3.756}, "PBEsol": {"a_ang": 3.741}, "RPBE": {"a_ang": 3.796}}, "structure_r2SCAN": {"cell_ang": [[1.878, 1.878, 0.0], [0.0, 1.878, 1.878], [1.878, 0.0, 1.878]], "atoms_ang": ["Ru 0.000 0.000 0.000"]}}, "path_r2SCAN": {"columns": ["strain_percent", "stress_GPa", "enthalpy_meV_per_atom", "volume_change_percent", "strain_along_x_percent", "strain_along_y_percent", "the_Ru–Ru_bond_that_stretches_most_ang"], "rows": ["0.0 | 0.0 | 0.0 | 0.0 | 0.0 | 0.0 | 2.656", "1.0 | 3.58 | 1.4 | 0.3 | -0.3 | -0.3 | 2.665", "2.5 | 8.71 | 8.9 | 0.8 | -0.8 | -0.8 | 2.679", "5.0 | 17.7 | 35.2 | 1.9 | -1.5 | -1.5 | 2.704", "7.5 | 26.3 | 79.2 | 3.0 | -2.1 | -2.1 | 2.73", "10.0 | 33.9 | 138.5 | 4.2 | -2.7 | -2.7 | 2.758", "12.5 | 40.7 | 211.2 | 5.4 | -3.2 | -3.2 | 2.787", "15.0 | 46.4 | 295.3 | 6.8 | -3.6 | -3.6 | 2.818", "17.5 | 50.5 | 387.8 | 8.0 | -4.1 | -4.1 | 2.848", "20.0 | 53.1 | 485.8 | 9.2 | -4.6 | -4.6 | 2.879", "22.5 | 54.3 | 586.4 | 10.3 | -5.1 | -5.1 | 2.91", "25.0 | 54.3 | 687.1 | 11.4 | -5.6 | -5.6 | 2.942", "27.5 | 54.2 | 786.3 | 12.6 | -6.0 | -6.0 | 2.974", "30.0 | 53.8 | 884.5 | 13.8 | -6.5 | -6.5 | 3.008", "32.5 | 52.2 | 979.9 | 14.8 | -6.9 | -6.9 | 3.041"]}, "tests_of_stability_r2SCAN": {"columns": ["strain_percent", "lowest_phonon", "stiffness_of_the_softest_long_wave_GPa"], "rows": ["7.5 | 0.44 THz at q = (0, 1, 0) | 130.3", "10.0 | 2.12i THz at q = (0, 1, 0) | 127.5", "12.5 | 2.97i THz at q = (0, 1, 0) | 120.0", "20.0 | 4.26i THz at q = (0, 1, 0) | 48.8"]}, "path_PBEsol_strain_percent_and_stress_GPa": "0.0 0.0; 1.0 3.63; 2.5 8.99; 5.0 18.4; 7.5 27.4; 10.0 35.2; 12.5 42.3; 15.0 48.2; 17.5 52.5; 20.0 55.4; 22.5 56.7; 25.0 56.8; 27.5 56.9; 30.0 56.7; 32.5 55.3", "path_RPBE_strain_percent_and_stress_GPa": "0.0 0.0; 1.0 3.26; 2.5 8.02; 5.0 16.2; 7.5 24.0; 10.0 30.9; 12.5 37.0; 15.0 42.1; 17.5 45.8; 20.0 48.2; 22.5 49.2; 25.0 49.2; 27.5 49.1; 30.0 48.9; 32.5 47.5", "at_the_highest_stress_r2SCAN": {"space_group": "I4/mmm (139)", "stresses_xx_yy_zz_yz_xz_xy_GPa_tension_positive": [0.04, 0.04, 54.3, 0.0, 0.0, 0.0], "bonds_in_the_cell_with_their_lengths_unstrained_and_here_ang": ["4 Ru–Ru: 2.66 to 2.94", "2 Ru–Ru: 2.66 to 2.51"], "structure": {"cell_ang": [[1.773, 1.773, 0.0], [0.0, 1.773, 2.348], [1.773, 0.0, 2.348]], "atoms_ang": ["Ru 0.000 0.000 0.000"]}}, "run_times": ["r²SCAN relaxation of the crystal, in VASP, 2 runs (1 atoms): 65 to 188 s each on 16 vCPUs (AMD EPYC).", "r²SCAN relaxations along the path, in VASP (1 atoms): 1,060 s on 16 vCPUs (AMD EPYC).", "r²SCAN single point at the peak, and a trial of moments, in VASP (1 atoms): 174 s on 16 vCPUs (AMD EPYC).", "r²SCAN phonons and stiffness of the unstrained crystal, in VASP (32 atoms): 2,394 s on 32 vCPUs (AMD EPYC).", "r²SCAN phonons and stiffness of the strained crystal, in VASP, 4 runs (32 atoms): 1,873 to 3,992 s each on 32 vCPUs (AMD EPYC, Intel Xeon).", "PBEsol relaxation of the crystal, in VASP (1 atoms): 32 s on 16 vCPUs (AMD EPYC).", "PBEsol relaxations along the path, in VASP (1 atoms): 443 s on 16 vCPUs (AMD EPYC).", "RPBE relaxation of the crystal, in VASP (1 atoms): 26 s on 16 vCPUs (Intel Xeon).", "RPBE relaxations along the path, in VASP (1 atoms): 403 s on 16 vCPUs (Intel Xeon)."]}